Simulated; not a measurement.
{"material": "F-43m ZnTe(111)B on P-3c1 Mg₄Nb₂O₉(0001)", "family": "junctions of semiconductors and insulators", "design": {"substrate": "Mg4Nb2O9", "film": "ZnTe", "fit": 1}, "method": "One abrupt interface between two stoichiometric slabs in vacuum, at 0 K, with the film strained to the substrate. Indices are on the axes of each space group's standard setting. Each crystal was relaxed beforehand in r²SCAN+rVV10 in VASP. The learned potential PET-MAD ranked its faces and endings, and with D3 chose the arrangement, and but for magnetic metals and some other magnets set the film's thinning and inner displacements and each slab's far face, which DFT holds as they are. r²SCAN+rVV10 in our DFT code (PAW, 480 eV, dipole correction) relaxed up to 6 Å on each side of the interface, and the same atoms of each slab alone, for up to three pairs of endings. The values are those of the pair with the highest work of separation less the cost of its two cuts, which is the potential's less what the bare slabs gain in DFT. Band edges are those of the unstrained bulk crystals in HSE06, plus any spin–orbit shift from r²SCAN in VASP, lined up by the atoms' potentials in each slab's middle, and followed to the interface along any field there.", "check_against_measurements": {"summary": "The valence offsets were compared with published measurements on 103 pairs, whatever face was measured, and the conduction offsets on 40, many of them derived from measured gaps. They were 0.91 and 0.93 eV off (root mean square). Half of the valence offsets were within 0.38 eV, but 19 missed by over 1 eV, and the worst by 3.9 eV. Sorted afterwards, those with a face that is said to be made neutral by a partly filled plane, or with a warning of a field, did no better than predicting no change, and those with a gap of over 6 eV were about 1.2 eV off. The work and the dipole are unchecked. About a fifth of the library was added after this comparison: most of its magnets, ordered alloys and semimetals, every crystal of over 24 atoms, and those with Pr, Nd or a noble gas.", "properties": {"valence offset": {"bar": "missed, with a mean error in a change of 0.92 eV, against a bar of 0.35 and 1.76 for predicting no change", "least_change_taken_as_resolved": "0.95 eV"}, "conduction offset": {"bar": "missed, with a mean error in a change of 0.70 eV, against a bar of 0.35 and 1.42 for predicting no change", "least_change_taken_as_resolved": "0.95 eV"}}}, "known_limit": "Our DFT code often warns that a k-mesh, which is shifted off Γ, lacks the crystal's symmetry. For 107 bulk crystals with that warning, the HSE06 gaps were within 0.1 eV of VASP's. Its effect on the slabs is untested.", "warnings": ["Only those faces of Mg₄Nb₂O₉ that have small cells were tried, so it may have one of lower energy.", "Nothing tests how far the two crystals would react in time, or whether this interface could be grown. Other faces, endings or oxygen contents can give very different values."], "caution": "Some of these results are doubtful; see the notes after them.", "substrate": {"formula": "Mg4Nb2O9", "space_group": "P-3c1", "lattice_lengths_A": [5.138, 5.138, 13.939], "face": "(0001)", "cells_in_the_ending": 1, "outer_planes_before_relaxing": "Mg, O₃ at 0.9 Å, Nb at 1.7 Å, Mg at 2.4 Å", "on_the_relaxed_bare_face": "each element's outermost atom lies at a depth of 0.0 Å for Mg, 0.3 Å for O and 1.1 Å for Nb", "hse06_gap_eV": 5.25, "r2scan_rvv10_gap_without_spin_orbit_coupling_eV": 4.14, "spin_orbit_coupling_included": true, "bare_ionisation_energy_eV": 6.45, "bare_electron_affinity_eV": 1.21}, "film": {"formula": "ZnTe", "space_group": "F-43m", "lattice_lengths_A": [6.085, 6.085, 6.085], "face": "(111)B", "cells_in_the_ending": 4, "outer_planes_before_relaxing": "Zn, Te₄ at 2.6 Å", "on_the_relaxed_bare_face": "each element's outermost atom lies at a depth of 0.0 Å for Te and 0.6 Å for Zn", "note": "The lattice lengths are the unstrained crystal's, and the bare levels the strained film's.", "hse06_gap_eV": 2.03, "r2scan_rvv10_gap_without_spin_orbit_coupling_eV": 1.83, "spin_orbit_coupling_included": true, "bare_ionisation_energy_eV": 5.76, "bare_electron_affinity_eV": 3.72}, "fit": "4 cells of ZnTe(111)B on 3 of Mg₄Nb₂O₉(0001), with [1-10] along [1-100], in 68.6 Å² and 191 atoms; the film is strained by +3.4% and +3.4% in the plane and −1.8% along its normal", "values": {"valence_offset_eV": 2.7, "conduction_offset_eV": -0.51, "work_of_separation_J_per_m2": 1.08, "shortest_distance_across_A": 1.98, "interface_dipole_eV": 2.01, "alignment": "straddling (type I), with the lower conduction edge in ZnTe and the higher valence edge in ZnTe"}, "standard_errors": {}, "definitions": {"valence_offset_eV": "The film's valence edge less the substrate's.", "conduction_offset_eV": "The film's conduction edge less the substrate's.", "work_of_separation_J_per_m2": "The energy to part the interface into two relaxed slabs, with the film still strained.", "shortest_distance_across_A": "The shortest distance between an atom of the substrate and one of the film.", "interface_dipole_eV": "How far joining raises the film's levels against the substrate's, from where a common vacuum level puts them."}, "search": ["the learned potential PET-MAD, with D3's dispersion, relaxed 32 placings of 2 pairs of endings, and has a work of separation of 1.10 J/m² for this one", "Mg₄Nb₂O₉ ends, before relaxing and in one cell of its face, in Mg, O₃ at 0.9 Å, Nb at 1.7 Å, Mg at 2.4 Å", "ZnTe(111)B is made neutral by a partly filled outer plane, and ends, before relaxing and in 4 cells of its face, in Zn, Te₄ at 2.6 Å"], "other_endings": ["in the same DFT with ZnTe ending in Te₃, Zn₄ at 0.9 Å, which ranks 0.97 J/m² behind: valence offset +0.85 eV, conduction offset −2.36 eV, dipole +0.18 eV and work of separation 0.33 J/m², with a bare ionisation energy of 5.78 eV for ZnTe and Te–Mg nearest across (its joined cell's furthest atom, of Mg, moved 1.67 Å; less sure, for a field in a slab, next to no gap in the joined cell, states deep in a bare slab's gap and a rearranged joined cell)"], "bonding": "shortest distance across 1.98 Å (Zn–O, the film's atom first); contacts within 1.17 times their covalent radii and 0.7 Å of both atoms' shortest: Zn–O 4.4 per nm² at 1.98 Å, Te–Mg 4.4 per nm² at 2.91–2.92 Å", "structure": {"cell_A": [[0.0, 8.899, 0.0], [-7.707, -4.449, 0.0], [0.0, 0.0, 57.6]], "symbols": "Mg O O O Nb Mg O O O Mg Nb O O O Mg Mg O O O Nb Mg O O O Mg Nb O O O Mg Mg O O O Nb Mg O O O Mg Nb O O O Mg Mg O O O Nb Mg O O O Mg Nb O O O Mg Mg O O O Nb Mg O O O Mg Nb O O O Mg Mg O O O Nb Mg O O O Mg Nb O O O Mg Mg O O O Nb Mg O O O Mg Nb O O O Mg Mg O O O Nb Mg O O O Mg Nb O O O Mg Mg O O O Nb Mg O O O Mg Nb O O O Mg Zn Zn Zn Te Te Te Te Zn Zn Zn Zn Te Te Te Te Zn Zn Zn Zn Te Te Te Te Zn Zn Zn Zn Te Te Te Te Zn Zn Zn Zn Te Te Te Te Zn Zn Zn Zn Te Te Te Te Zn Zn Zn Zn Te Te Te Te Zn", "substrate_atoms": 135, "positions_from_the_learned_potential_A": [[-5.14, 2.96, 7.23], [-0.95, 1.39, 7.57], [-3.46, 0.13, 7.58], [-3.3, 2.92, 7.58], [-5.14, -0.0, 8.39], [-2.57, 1.48, 8.96], [-6.95, 3.15, 9.89], [-4.39, 1.3, 9.89], [-1.51, -0.01, 9.89], [-5.14, 2.97, 10.76], [-5.14, -0.0, 11.4], [-3.54, 3.03, 12.21], [-5.99, 4.32, 12.21], [-5.88, 1.55, 12.21], [-2.57, 1.48, 13.16], [-5.14, 2.97, 13.62], [-4.17, 1.42, 14.56], [-1.72, 0.13, 14.56], [-1.82, 2.9, 14.56], [-5.14, -0.0, 15.36], [-2.57, 1.48, 16.06], [-5.88, 1.29, 16.87], [-3.31, 3.16, 16.87], [-3.65, -0.0, 16.87], [-5.14, 2.97, 17.69], [-5.14, -0.0, 18.38], [-6.74, 3.03, 19.18], [-4.28, 4.32, 19.18], [-4.39, 1.55, 19.18], [-2.57, 1.48, 20.13], [-5.14, 2.97, 20.59], [-0.97, 1.42, 21.53], [-3.42, 0.13, 21.53], [-3.32, 2.9, 21.53], [-5.13, -0.0, 22.33], [-2.6, 1.49, 23.02], [-6.95, 3.19, 23.86], [-4.43, 1.29, 23.86], [-1.5, 0.03, 23.83], [-5.14, 2.97, 24.83], [-5.16, -0.02, 25.35], [-3.46, 3.07, 26.19], [-6.06, 4.37, 26.18], [-5.9, 1.47, 26.18], [-2.74, 1.42, 26.9], [-0.0, 2.96, 7.23], [-3.52, 5.84, 7.57], [-6.03, 4.58, 7.58], [-5.87, -1.52, 7.58], [-0.0, 8.9, 8.39], [-5.14, 5.93, 8.96], [-1.81, 3.15, 9.89], [-6.96, -3.14, 9.89], [-4.07, 4.44, 9.89], [-0.0, 2.97, 10.76], [-7.71, 4.45, 11.4], [-6.11, -1.42, 12.21], [-0.85, 4.32, 12.21], [-0.75, 1.55, 12.21], [-5.14, -2.97, 13.16], [-0.0, 2.97, 13.62], [-6.74, -3.03, 14.56], [-4.28, 4.58, 14.56], [-4.39, -1.55, 14.56], [0.0, 0.0, 15.36], [-5.14, -2.97, 16.06], [-0.75, 1.29, 16.87], [-5.88, -1.29, 16.87], [-6.22, 4.45, 16.87], [-0.0, 2.97, 17.69], [0.0, 0.0, 18.38], [-1.6, 3.03, 19.18], [-6.85, -0.13, 19.18], [-6.96, -2.9, 19.18], [-5.14, -2.97, 20.13], [-0.0, 2.97, 20.59], [-3.54, 5.87, 21.53], [-5.99, 4.58, 21.53], [-5.88, -1.55, 21.53], [-0.01, 8.89, 22.33], [-5.13, 5.91, 23.02], [-1.82, 3.15, 23.84], [-6.96, -3.14, 23.84], [-4.05, 4.42, 23.86], [-0.0, 2.97, 24.55], [-0.02, 0.04, 25.35], [-6.06, -1.51, 26.26], [-0.8, 4.41, 26.25], [-0.85, 1.56, 26.26], [-5.0, 5.82, 26.89], [-2.57, 7.41, 7.23], [-6.09, 1.39, 7.57], [-0.89, 4.58, 7.58], [-0.73, 7.37, 7.58], [-2.57, 4.45, 8.39], [-0.0, 5.93, 8.96], [-4.38, -1.3, 9.89], [-1.83, 5.75, 9.89], [-6.64, -0.01, 9.89], [-2.57, -1.48, 10.76], [-2.57, 4.45, 11.4], [-0.97, 7.48, 12.21], [-3.42, -0.13, 12.21], [-3.32, 6.0, 12.21], [-7.71, 1.48, 13.16], [-2.57, 7.42, 13.62], [-1.6, 5.87, 14.56], [-6.85, 0.13, 14.56], [-6.96, 2.9, 14.56], [-2.57, 4.45, 15.36], [-7.71, 1.48, 16.06], [-3.31, 5.74, 16.87], [-0.75, 7.61, 16.87], [-1.08, 4.45, 16.87], [-2.57, 7.42, 17.69], [-2.57, 4.45, 18.38], [-4.17, -1.42, 19.18], [-1.72, -0.13, 19.18], [-1.82, 6.0, 19.18], [-7.71, 1.48, 20.13], [-2.57, 7.42, 20.59], [-6.11, 1.42, 21.53], [-0.85, 4.58, 21.53], [-0.75, 7.35, 21.53], [-2.57, 4.46, 22.33], [-7.69, 1.51, 23.02], [-4.42, -1.31, 23.83], [-1.8, 5.73, 23.83], [-6.64, -0.0, 23.84], [-2.57, -1.48, 24.74], [-2.54, 4.45, 25.35], [-0.95, 7.51, 26.06], [-3.46, -0.13, 26.06], [-3.3, 5.97, 26.06], [-7.68, 1.67, 26.89], [-6.37, 0.6, 50.37], [-6.37, -3.53, 50.37], [-2.79, -1.46, 50.37], [-3.8, 5.06, 50.35], [-3.81, 0.9, 50.35], [-0.21, 2.99, 50.35], [-0.03, 7.43, 50.3], [-3.88, 0.77, 47.69], [-3.88, 5.21, 47.69], [-0.03, 7.44, 47.62], [-0.03, 2.99, 47.69], [-1.31, 5.21, 46.85], [-1.31, 0.77, 46.85], [-5.16, -1.46, 46.86], [-5.16, 2.99, 46.85], [-1.31, 0.76, 44.21], [-1.31, 5.21, 44.21], [-5.16, 2.99, 44.21], [-5.16, -1.46, 44.21], [-6.45, 0.76, 43.4], [-6.45, -3.69, 43.4], [-2.59, -1.46, 43.4], [-2.59, 2.99, 43.4], [-6.45, -3.69, 40.76], [-6.45, 0.76, 40.76], [-2.59, 2.99, 40.76], [-2.59, -1.46, 40.76], [-3.88, 0.76, 39.95], [-3.88, 5.21, 39.95], [-0.02, 7.44, 39.95], [-0.02, 2.99, 39.95], [-3.88, 5.21, 37.31], [-3.88, 0.76, 37.31], [-0.02, 2.99, 37.31], [-0.02, 7.44, 37.31], [-1.31, 0.76, 36.5], [-1.31, 5.21, 36.5], [-5.16, 2.99, 36.5], [-5.16, -1.46, 36.5], [-1.31, 5.21, 33.86], [-1.31, 0.76, 33.86], [-5.16, -1.46, 33.86], [-5.16, 2.99, 33.86], [-6.46, -3.7, 33.07], [-6.43, 0.76, 33.07], [-2.6, 3.01, 33.07], [-2.59, -1.46, 33.04], [-6.33, 0.84, 30.44], [-6.44, 5.09, 30.44], [-2.59, -1.45, 30.39], [-2.71, 3.06, 30.44], [-3.97, 5.29, 29.53], [-3.77, 0.82, 29.53], [-0.02, 3.0, 29.84], [-0.03, 7.34, 29.52], [-0.0, 2.97, 27.36]], "relaxed_positions_A": [[-5.14, 2.96, 7.23], [-0.95, 1.39, 7.57], [-3.46, 0.13, 7.58], [-3.3, 2.92, 7.58], [-5.14, -0.0, 8.39], [-2.57, 1.48, 8.96], [-6.95, 3.15, 9.89], [-4.39, 1.3, 9.89], [-1.51, -0.01, 9.89], [-5.14, 2.97, 10.76], [-5.14, -0.0, 11.4], [-3.54, 3.03, 12.21], [-5.99, 4.32, 12.21], [-5.88, 1.55, 12.21], [-2.57, 1.48, 13.16], [-5.14, 2.97, 13.62], [-4.17, 1.42, 14.56], [-1.72, 0.13, 14.56], [-1.82, 2.9, 14.56], [-5.14, 0.0, 15.36], [-2.57, 1.48, 16.06], [-5.88, 1.29, 16.87], [-3.31, 3.16, 16.87], [-3.65, 0.0, 16.87], [-5.14, 2.97, 17.69], [-5.14, 0.0, 18.38], [-6.74, 3.03, 19.18], [-4.28, 4.32, 19.18], [-4.39, 1.55, 19.18], [-2.57, 1.48, 20.13], [-5.14, 2.97, 20.59], [-0.97, 1.42, 21.53], [-3.42, 0.13, 21.53], [-3.32, 2.9, 21.53], [-5.13, -0.0, 22.34], [-2.59, 1.49, 23.02], [-6.95, 3.18, 23.86], [-4.42, 1.3, 23.86], [-1.5, 0.03, 23.84], [-5.14, 2.97, 24.84], [-5.16, -0.02, 25.35], [-3.46, 3.06, 26.17], [-6.06, 4.37, 26.17], [-5.9, 1.47, 26.17], [-2.73, 1.43, 26.9], [-0.0, 2.96, 7.23], [-3.52, 5.84, 7.57], [-6.03, 4.58, 7.58], [-5.87, -1.52, 7.58], [-0.0, 8.9, 8.39], [-5.14, 5.93, 8.96], [-1.81, 3.15, 9.89], [-6.96, -3.14, 9.89], [-4.07, 4.44, 9.89], [-0.0, 2.97, 10.76], [-7.71, 4.45, 11.4], [-6.11, -1.42, 12.21], [-0.85, 4.32, 12.21], [-0.75, 1.55, 12.21], [-5.14, -2.97, 13.16], [0.0, 2.97, 13.62], [-6.74, -3.03, 14.56], [-4.28, 4.58, 14.56], [-4.39, -1.55, 14.56], [0.0, 0.0, 15.36], [-5.14, -2.97, 16.06], [-0.75, 1.29, 16.87], [-5.88, -1.29, 16.87], [-6.22, 4.45, 16.87], [0.0, 2.97, 17.69], [0.0, 0.0, 18.38], [-1.6, 3.03, 19.18], [-6.85, -0.13, 19.18], [-6.96, -2.9, 19.18], [-5.14, -2.97, 20.13], [0.0, 2.97, 20.59], [-3.54, 5.87, 21.53], [-5.99, 4.58, 21.53], [-5.88, -1.55, 21.53], [-0.01, 8.9, 22.34], [-5.13, 5.91, 23.02], [-1.81, 3.15, 23.84], [-6.96, -3.14, 23.84], [-4.05, 4.42, 23.86], [-0.0, 2.97, 24.57], [-0.02, 0.03, 25.35], [-6.07, -1.5, 26.26], [-0.81, 4.4, 26.25], [-0.84, 1.56, 26.26], [-5.01, 5.83, 26.89], [-2.57, 7.41, 7.23], [-6.09, 1.39, 7.57], [-0.89, 4.58, 7.58], [-0.73, 7.37, 7.58], [-2.57, 4.45, 8.39], [-0.0, 5.93, 8.96], [-4.38, -1.3, 9.89], [-1.83, 5.75, 9.89], [-6.64, -0.01, 9.89], [-2.57, -1.48, 10.76], [-2.57, 4.45, 11.4], [-0.97, 7.48, 12.21], [-3.42, -0.13, 12.21], [-3.32, 6.0, 12.21], [-7.71, 1.48, 13.16], [-2.57, 7.42, 13.62], [-1.6, 5.87, 14.56], [-6.85, 0.13, 14.56], [-6.96, 2.9, 14.56], [-2.57, 4.45, 15.36], [-7.71, 1.48, 16.06], [-3.31, 5.74, 16.87], [-0.75, 7.61, 16.87], [-1.08, 4.45, 16.87], [-2.57, 7.42, 17.69], [-2.57, 4.45, 18.38], [-4.17, -1.42, 19.18], [-1.72, -0.13, 19.18], [-1.82, 6.0, 19.18], [-7.71, 1.48, 20.13], [-2.57, 7.42, 20.59], [-6.11, 1.42, 21.53], [-0.85, 4.58, 21.53], [-0.75, 7.35, 21.53], [-2.57, 4.46, 22.34], [-7.69, 1.5, 23.02], [-4.41, -1.31, 23.84], [-1.8, 5.74, 23.83], [-6.65, -0.01, 23.84], [-2.57, -1.48, 24.75], [-2.54, 4.45, 25.35], [-0.95, 7.51, 26.06], [-3.46, -0.12, 26.06], [-3.3, 5.97, 26.06], [-7.69, 1.65, 26.89], [-6.36, 0.6, 50.39], [-6.36, -3.52, 50.39], [-2.78, -1.46, 50.39], [-3.8, 5.07, 50.37], [-3.8, 0.91, 50.37], [-0.2, 2.99, 50.37], [-0.03, 7.44, 50.32], [-3.87, 0.77, 47.71], [-3.87, 5.21, 47.71], [-0.02, 7.44, 47.64], [-0.03, 2.99, 47.71], [-1.31, 5.21, 46.87], [-1.31, 0.77, 46.87], [-5.16, -1.46, 46.88], [-5.16, 2.99, 46.87], [-1.3, 0.77, 44.23], [-1.3, 5.22, 44.23], [-5.15, 2.99, 44.23], [-5.15, -1.46, 44.23], [-6.44, 0.77, 43.42], [-6.44, -3.68, 43.42], [-2.59, -1.46, 43.42], [-2.59, 2.99, 43.42], [-6.44, -3.68, 40.78], [-6.44, 0.77, 40.78], [-2.59, 2.99, 40.78], [-2.59, -1.46, 40.78], [-3.87, 0.77, 39.97], [-3.87, 5.22, 39.97], [-0.02, 7.44, 39.97], [-0.02, 2.99, 39.97], [-3.87, 5.22, 37.33], [-3.87, 0.77, 37.33], [-0.02, 2.99, 37.33], [-0.02, 7.44, 37.33], [-1.3, 0.77, 36.52], [-1.3, 5.22, 36.52], [-5.16, 2.99, 36.52], [-5.16, -1.46, 36.52], [-1.3, 5.22, 33.88], [-1.3, 0.77, 33.88], [-5.15, -1.46, 33.88], [-5.15, 2.99, 33.88], [-6.45, -3.7, 33.09], [-6.42, 0.77, 33.09], [-2.6, 3.01, 33.09], [-2.58, -1.46, 33.06], [-6.33, 0.84, 30.46], [-6.43, 5.08, 30.45], [-2.59, -1.46, 30.41], [-2.72, 3.04, 30.46], [-3.95, 5.27, 29.54], [-3.78, 0.8, 29.54], [-0.02, 2.99, 29.85], [-0.03, 7.34, 29.53], [-0.0, 2.97, 27.36]], "largest_force_eV_per_A": 0.044}, "notes_on_the_results": {"warnings": ["The slab of ZnTe carries a field, by which its levels are put 0.15 eV higher at the interface than in its middle. The values are less sure for that.", "ZnTe's bare levels, and so the dipole, are those of its partly filled plane, and may be far from a real surface's. So may the line-up, where the crystals hardly bond.", "Alone, the slab of ZnTe has rearranged, moving an atom of Zn by 3.9 Å. Its bare levels are that slab's, and the work is measured against it."]}, "run_times": ["structure search with the learned potential PET-MAD and D3 (191 atoms): 578 s on 16 vCPUs (AMD EPYC).", "r²SCAN+rVV10 potentials and edges of a bulk crystal in our DFT code, 2 runs (2 to 30 atoms): 4 to 8 s each on 16 vCPUs (AMD EPYC).", "HSE06 band edges of a bulk crystal in our DFT code (30 atoms): 11 s on 60 vCPUs (AMD EPYC).", "HSE06 band edges of a bulk crystal in our DFT code (2 atoms): 26 s on 16 vCPUs (Intel Xeon).", "r²SCAN+rVV10 relaxation of a slab in our DFT code, 5 runs (56 to 191 atoms): 36 to 1,104 s each on 16 vCPUs (AMD EPYC, Intel Xeon).", "r²SCAN+rVV10 single point of a slab in our DFT code, 5 runs (56 to 191 atoms): 71 to 701 s each on 16 vCPUs (AMD EPYC, Intel Xeon)."]}